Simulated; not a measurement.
{"formula": "Ca6Tc2N6H", "space_group": "R-3", "property": "plasma frequency and Fermi velocity", "method": {"name": "r²SCAN", "program": "The DFT code and BoltzTraP2 26.3.1", "known_error": "In our tests on 28 metals, its plasma frequencies missed the measured ones by 13% in the median and were mostly too high, most of all in the magnets Fe and FeSn, at 1.7 and 2.6 times the measured."}, "notes": ["BoltzTraP2 interpolated the bands from 178 irreducible k-points. The sums over the Fermi surface are at 300 K, without spin–orbit coupling. The plasma frequency is Drude's, unscreened. All electrons are taken to have one mean free path λ, which isn't calculated. Correlations that make electrons heavier are left out.", "These are the figures of the magnetic order that is given, and can change much with that order."], "caution": "The crystal's structure or ground state is in some doubt; see the notes after the results.", "values": {"plasma_frequency_eV": 1.44, "rms_fermi_velocity_1e5_m_per_s": 1.68, "resistivity_times_mean_free_path_1e-16_ohm_m2": 41.8, "lowest_plasma_frequency_eV": 1.17, "highest_plasma_frequency_eV": 1.87, "resistivity_times_mean_free_path_along_best_axis_1e-16_ohm_m2": 26.1, "resistivity_times_mean_free_path_along_worst_axis_1e-16_ohm_m2": 59.8, "spin_polarisation_of_current_percent": 32}, "structure": {"cell": {"a": 9.061, "c": 9.342}, "sites": [["Ca", "18f", 0.0541, 0.269, 0.1564], ["Tc", "6c", 0, 0, 0.3771], ["N", "18f", 0.0443, 0.2179, 0.687], ["H", "3a", 0, 0, 0]], "relaxed_in": "r²SCAN", "starting_structure": "a guess, made by putting other elements into another crystal's structure, and relaxing or resizing it with learned potentials"}, "ground_state": {"method": "r²SCAN", "program": "dft", "energy_above_hull_meV_per_atom": 0, "magnetic_order": "ferromagnetic", "kind_of_order_is_decided_in_this_method": false}, "notes_on_the_results": {"notes": ["The plasma frequency is 1.17 eV in the ab plane and 1.87 along c, with a root mean square of 1.44.", "The resistivity times λ is 59.8 × 10⁻¹⁶ Ω m² in the ab plane and 26.1 along c, with a harmonic mean of 41.8.", "The mean plasma frequency is 1.17 eV for the majority spin and 0.84 eV for the minority spin, which add in squares. In these sums the two spins have 0.21 and 0.20 states per eV and atom, with root-mean-square velocities of 1.91 and 1.40 × 10⁵ m/s. With one relaxation time, the current's spin polarisation is 32%, in favour of the majority spin.", "The remaining notes are on the crystal's structure and ground state.", "The magnetic order is undecided, since the lowest states are too close to rank with confidence. DFT often gives a metal weak moments that the real one lacks, so this one's may not be real.", "The ground state's Fermi level lies about 0.2 eV above a gap of about 0.9 eV, with 1 electron between them for every 15 atoms."]}, "run_times": {"this_property": ["r²SCAN single point with band energies, 3 runs (15 atoms, 432 k-points, spin-polarised): from 18 s (bands at 59 k-points) to 42 s (bands at 320 k-points) on 16 vCPUs, summing to 78 s.", "BoltzTraP2, band interpolation and Boltzmann transport, 2 runs (15 atoms, 5 bands): 3 s (59 irreducible k-points) and 4 s (178 irreducible k-points) on 4 vCPUs (Intel Xeon).", "Together these used 21 vCPU-minutes."]}}